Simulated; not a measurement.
{"formula": "PdPt2Sn6", "space_group": "P-3m1", "property": "Bader charges", "method": {"name": "r²SCAN, with Bader's analysis of the density", "program": "our DFT code", "known_error": "In our tests on over 100 crystals, our DFT code's and VASP's mean charges of an element differed by 0.01 e in the median, and by about 0.3 e at most, in perchlorates, where our DFT code's match a calculation with all the electrons."}, "notes": ["Sites are numbered by element in the order of the structure's list, and are given only where an element's atoms differ by 0.05 e or more.", "A Bader charge is not an oxidation state: in a salt it's usually smaller, and in an alloy it also counts how the atoms share the space.", "Our own script averages the atoms' charges, and gives any maximum of the density on a bond between two like atoms of a non-metal or metalloid to those atoms.", "Electrons between the atoms, as in an electride, count as an atom's unless the density has a maximum there.", "The values leave out spin–orbit coupling."], "structure": {"cell": {"a": 4.585, "c": 11.208}, "sites": [["Pd", "1a", 0, 0, 0], ["Pt", "2d", "1/3", "2/3", 0.336], ["Sn", "2c", 0, 0, 0.2492], ["Sn", "2d", "1/3", "2/3", 0.0825], ["Sn", "2d", "1/3", "2/3", 0.5843]], "relaxed_in": "r²SCAN", "starting_structure": "a guess, made by putting other elements into another crystal's structure, and relaxing or resizing it with learned potentials"}, "values": {"mean_charges_e": {"Pd": -0.82, "Pt": -1.28, "Sn": 0.56}, "charges_of_unlike_sites_e": {"Sn1": 0.57, "Sn2": 0.46, "Sn3": 0.67}, "mean_basin_volumes_Å3": {"Pd": 21.0, "Pt": 24.8, "Sn": 22.2}}, "ground_state": {"method": "r²SCAN", "program": "our DFT code", "energy_above_hull_meV_per_atom": 1, "magnetic_order": "none"}, "run_times": {"this_property": ["Our DFT code, r²SCAN single point with Bader charges (9 atoms, 605 k-points): 28 s on 4 vCPUs (AMD EPYC)."]}}